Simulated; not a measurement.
{"material": "P4/mmm TaRu(101) on Immm K₂PtS₂(011)", "family": "metals on semiconductors and insulators", "design": {"substrate": "K2PtS2", "film": "TaRu", "fit": 1}, "method": "One abrupt interface between two stoichiometric slabs in vacuum, at 0 K, with the film strained to the substrate. Indices are on the axes of each space group's standard setting. Each crystal was relaxed beforehand in r²SCAN+rVV10 in VASP. The learned potential PET-MAD ranked its faces and endings, and with D3 chose the arrangement, and but for magnetic metals and some other magnets set the film's thinning and inner displacements and each slab's far face, which DFT holds as they are. r²SCAN+rVV10 in our DFT code (PAW, 480 eV, dipole correction) relaxed up to 6 Å on each side of the interface, and the same atoms of each slab alone, for up to three pairs of endings. The values are those of the pair with the highest work of separation less the cost of its two cuts, which is the potential's less what the bare slabs gain in DFT. Band edges are those of the unstrained bulk crystals in HSE06, plus any spin–orbit shift from r²SCAN in VASP, lined up by the atoms' potentials in each slab's middle, and followed to the interface along any field there.", "check_against_measurements": {"summary": "The barriers were compared with published measurements on 249 pairs, whatever face was measured and with a pair's two barriers related by its measured gap, and were 0.45 eV off for electrons and 0.53 for holes (root mean square), with the largest misses on wide gaps. Their differences between two substrates under one metal beat predicting none, though for electrons only narrowly without the gaps of over 5 eV, but those between two metals on one substrate didn't: they were 0.44 eV off against 0.38, though 70% of those measured at 0.2 eV or more had the right sign. The works were compared with those of 62 pairs, mostly from liquid drops on ceramics or glass and then raised by 28% (the median by which the solid metals' calculated surface energies exceed their liquids' measured surface tensions), and were 0.76 J/m² too high on average, most of all on nitrides, SiC and diamond, and their differences were worse than predicting none (1.04 against 0.54 J/m²). The dipole is unchecked. Where two metals' barriers were calculated to differ by 0.65 eV or more, the measured difference was typically a third of that, so a ranking of metals is the calculation's, and may not hold in real contacts. The 25 electron barriers that were calculated at 0.6 eV or less, with 1.5 eV or more for holes, were 0.5 eV too low on average. About a fifth of the library was added after this comparison: most of its magnets, ordered alloys and semimetals, every crystal of over 24 atoms, and those with Pr, Nd or a noble gas. Eleven electron barriers with those metals, seven of them Cr's, were then 0.77 eV off, or 0.43 without Cr on BN, which was 2.2 eV too low. Three more were stopped unfinished.", "properties": {"electron barrier": {"bar": "missed, with an error in a change of substrate of 0.63 eV, against a bar of 0.40 and 1.31 for predicting no change", "least_change_taken_as_resolved": "0.65 eV"}, "hole barrier": {"bar": "missed, with an error in a change of substrate of 0.80 eV, against a bar of 0.40 and 1.71 for predicting no change", "least_change_taken_as_resolved": "0.8 eV"}}, "failed": {"a barrier's change between two metals on one substrate": "an error of 0.44 eV, against a bar of 0.40 and 0.38 for predicting no change", "work of separation": "an error in a change of 1.04 J/m², against a bar of 0.45 and 0.54 for predicting no change"}}, "known_limit": "Against measurements of liquid metals on crystals with a gap, this method's works of separation did worse than predicting no change. They are those of ideal, clean faces, and can be many times the measured ones, above all on diamond, SiC and nitrides. Our DFT code often warns that a k-mesh, which is shifted off Γ, lacks the crystal's symmetry. For 107 bulk crystals with that warning, the HSE06 gaps were within 0.1 eV of VASP's. Its effect on the slabs is untested.", "warnings": ["Nothing tests how far the two crystals would react in time, or whether this interface could be grown. Other faces, endings or oxygen contents can give very different values."], "substrate": {"formula": "K2PtS2", "space_group": "Immm", "lattice_lengths_A": [3.61, 7.057, 9.307], "face": "(011)", "cells_in_the_ending": 1, "outer_planes_before_relaxing": "K, S at 0.5 Å, Pt at 1.7 Å, S at 3.0 Å", "on_the_relaxed_bare_face": "each element's outermost atom lies at a depth of 0.0 Å for K, 0.3 Å for S and 1.6 Å for Pt", "hse06_gap_eV": 2.4, "r2scan_rvv10_gap_without_spin_orbit_coupling_eV": 1.49, "spin_orbit_coupling_included": true, "bare_ionisation_energy_eV": 3.67, "bare_electron_affinity_eV": 1.27}, "film": {"formula": "TaRu", "space_group": "P4/mmm", "lattice_lengths_A": [3.042, 3.042, 3.378], "face": "(101)", "cells_in_the_ending": 1, "outer_planes_before_relaxing": "TaRu, TaRu at 2.3 Å", "on_the_relaxed_bare_face": "each element's outermost atom lies at a depth of 0.0 Å for Ta and 0.2 Å for Ru", "note": "The lattice lengths are the unstrained crystal's, and the bare levels the strained film's.", "bare_work_function_eV": 4.71}, "fit": "8 cells of TaRu(101) on 5 of K₂PtS₂(011), with [11-1] along [51-1], in 105.4 Å² and 196 atoms; the film is strained by −0.7% and −4.0% in the plane and +2.5% along its normal", "values": {"electron_barrier_eV": 0.47, "hole_barrier_eV": 1.93, "work_of_separation_J_per_m2": 0.95, "shortest_distance_across_A": 2.58, "interface_dipole_eV": 2.97}, "standard_errors": {}, "definitions": {"electron_barrier_eV": "The substrate's conduction edge less the Fermi level.", "hole_barrier_eV": "The Fermi level less the substrate's valence edge.", "work_of_separation_J_per_m2": "The energy to part the interface into two relaxed slabs, with the film still strained.", "shortest_distance_across_A": "The shortest distance between an atom of the substrate and one of the film.", "interface_dipole_eV": "How far joining raises the film's levels against the substrate's, from where a common vacuum level puts them."}, "search": ["the learned potential PET-MAD, with D3's dispersion, relaxed 32 placings, and has a work of separation of 1.40 J/m² for this one", "K₂PtS₂ ends, before relaxing and in one cell of its face, in K, S at 0.5 Å, Pt at 1.7 Å, S at 3.0 Å", "TaRu ends, before relaxing and in one cell of its face, in TaRu, TaRu at 2.3 Å"], "other_endings": [], "bonding": "shortest distance across 2.58 Å (Ta–S, the film's atom first); contacts within 1.17 times their covalent radii and 0.7 Å of both atoms' shortest: Ta–S 7.6 per nm² at 2.58–2.70 Å, Ru–S 2.8 per nm² at 2.62–2.74 Å, Ru–K 4.7 per nm² at 3.07–3.62 Å, Ta–K 1.9 per nm² at 3.28–3.29 Å", "structure": {"cell_A": [[-9.025, -5.84, 0.0], [9.025, -5.84, 0.0], [0.0, 0.0, 48.0]], "symbols": "K S Pt S K K S Pt S K K S Pt S K K S Pt S K K S Pt S K K S Pt S K K S Pt S K K S Pt S K K S Pt S K K S Pt S K K S Pt S K K S Pt S K K S Pt S K K S Pt S K K S Pt S K K S Pt S K K S Pt S K K S Pt S K K S Pt S K K S Pt S K Ta Ru Ta Ru Ta Ru Ta Ru Ta Ru Ta Ru Ta Ru Ta Ru Ta Ru Ta Ru Ta Ru Ta Ru Ta Ru Ta Ru Ta Ru Ta Ru Ta Ru Ta Ru Ta Ru Ta Ru Ta Ru Ta Ru Ta Ru Ta Ru Ta Ru Ta Ru Ta Ru Ta Ru Ta Ru Ta Ru Ta Ru Ta Ru Ta Ru Ta Ru Ta Ru Ta Ru Ta Ru Ta Ru Ta Ru Ta Ru Ta Ru Ta Ru Ta Ru Ta Ru Ta Ru Ta Ru Ta Ru Ta Ru", "substrate_atoms": 100, "positions_from_the_learned_potential_A": [[-5.42, -4.55, 6.99], [5.41, -7.82, 7.35], [3.6, -6.94, 8.6], [5.41, -6.01, 9.82], [-3.61, -3.36, 10.36], [3.61, -6.25, 12.48], [-5.42, -3.62, 12.98], [-3.61, -2.69, 14.21], [3.61, -7.6, 15.43], [-5.42, -4.97, 15.93], [5.42, -7.82, 18.1], [-3.61, -5.19, 18.61], [-5.42, -4.26, 19.83], [-3.61, -3.34, 21.05], [3.61, -6.54, 21.56], [-5.38, -3.69, 23.49], [5.4, -6.75, 24.3], [-3.66, -6.07, 25.8], [-5.63, -5.56, 27.38], [-3.95, -2.99, 26.58], [-1.81, -4.55, 6.99], [-0.0, -1.98, 7.35], [7.21, -6.94, 8.6], [-0.0, -0.17, 9.82], [-0.0, -3.36, 10.36], [7.22, -6.25, 12.48], [-1.81, -3.62, 12.98], [-0.0, -2.69, 14.21], [-1.81, -1.76, 15.43], [-1.81, -4.97, 15.93], [-0.0, -1.98, 18.1], [0.0, -5.19, 18.61], [-1.81, -4.26, 19.83], [-0.0, -3.34, 21.05], [7.22, -6.54, 21.56], [-1.81, -3.58, 23.56], [0.0, -0.95, 24.23], [-0.0, -6.02, 25.8], [-1.86, -5.56, 27.28], [0.01, -2.99, 26.63], [1.8, -4.55, 6.99], [-5.42, -7.82, 7.35], [-7.23, -6.94, 8.6], [-5.42, -6.01, 9.82], [3.61, -3.36, 10.36], [-7.22, -6.25, 12.48], [1.81, -3.62, 12.98], [3.61, -2.69, 14.21], [1.81, -1.76, 15.43], [1.81, -4.97, 15.93], [-5.42, -7.82, 18.1], [3.61, -5.19, 18.61], [1.81, -4.26, 19.83], [3.61, -3.34, 21.05], [-7.22, -6.54, 21.56], [1.81, -3.58, 23.56], [-5.4, -6.75, 24.31], [3.66, -6.07, 25.78], [1.88, -5.56, 27.27], [3.95, -3.0, 26.58], [-0.0, -10.39, 6.99], [1.8, -7.82, 7.35], [-0.01, -6.94, 8.6], [1.8, -6.01, 9.82], [1.8, -9.2, 10.36], [-0.0, -6.25, 12.48], [-0.0, -9.46, 12.98], [1.81, -8.53, 14.21], [-0.0, -7.6, 15.43], [0.0, -10.81, 15.93], [1.81, -7.82, 18.1], [-7.22, -5.19, 18.61], [0.0, -10.1, 19.83], [1.81, -9.18, 21.05], [0.0, -6.54, 21.56], [0.01, -9.56, 23.47], [1.82, -6.6, 24.35], [-7.25, -6.28, 25.74], [0.0, -11.35, 27.03], [1.65, -8.8, 26.42], [5.41, -4.55, 6.99], [-1.81, -7.82, 7.35], [-3.62, -6.94, 8.6], [-1.81, -6.01, 9.82], [-1.81, -9.2, 10.36], [-3.61, -6.25, 12.48], [5.42, -3.62, 12.98], [-1.81, -8.53, 14.21], [-3.61, -7.6, 15.43], [5.42, -4.97, 15.93], [-1.81, -7.82, 18.1], [7.22, -5.19, 18.61], [5.42, -4.26, 19.83], [-1.81, -9.18, 21.05], [-3.61, -6.54, 21.56], [5.39, -3.68, 23.49], [-1.83, -6.6, 24.36], [7.25, -6.28, 25.74], [5.64, -5.56, 27.37], [-1.68, -8.8, 26.42], [3.42, -7.0, 41.01], [5.66, -5.53, 40.78], [5.69, -6.99, 38.65], [3.4, -5.54, 38.77], [3.91, -6.99, 36.34], [6.16, -5.53, 36.34], [6.72, -6.99, 34.09], [4.47, -5.53, 33.91], [4.53, -6.99, 31.72], [6.81, -5.54, 31.63], [6.75, -7.01, 29.2], [4.43, -5.54, 29.63], [-1.1, -9.91, 41.01], [1.15, -8.45, 40.78], [1.17, -9.91, 38.65], [-1.12, -8.46, 38.77], [-0.6, -9.91, 36.34], [1.65, -8.45, 36.34], [2.19, -9.92, 34.09], [-0.04, -8.46, 33.91], [0.0, -9.92, 31.68], [2.26, -8.46, 31.73], [2.31, -9.92, 29.38], [0.0, -8.46, 29.62], [3.42, -4.07, 41.01], [-3.36, -8.45, 40.78], [5.69, -4.07, 38.65], [3.4, -2.62, 38.77], [3.91, -4.07, 36.34], [-2.86, -8.45, 36.34], [-2.31, -9.93, 34.09], [-4.56, -8.45, 33.92], [4.52, -4.08, 31.72], [-2.25, -8.46, 31.73], [-2.3, -9.92, 29.38], [-4.51, -8.45, 29.65], [-1.1, -4.07, 41.01], [1.15, -2.61, 40.78], [1.17, -4.07, 38.65], [-1.12, -2.62, 38.77], [-0.6, -4.07, 36.34], [1.65, -2.61, 36.34], [2.19, -4.07, 34.1], [-0.04, -2.6, 33.91], [0.0, -4.07, 31.73], [2.26, -2.6, 31.72], [2.23, -4.05, 29.36], [0.0, -2.6, 29.65], [-1.1, -7.0, 41.01], [1.15, -5.53, 40.78], [1.17, -6.99, 38.65], [-1.12, -5.54, 38.77], [-0.6, -6.99, 36.34], [1.65, -5.53, 36.34], [2.19, -7.0, 34.1], [-0.05, -5.53, 33.91], [0.0, -7.01, 31.72], [2.26, -5.54, 31.7], [2.25, -7.0, 29.31], [0.0, -5.52, 29.67], [-5.61, -7.0, 41.01], [-3.36, -5.53, 40.78], [-3.34, -6.99, 38.65], [-5.63, -5.54, 38.77], [-5.12, -6.99, 36.34], [-2.86, -5.53, 36.34], [-2.32, -7.0, 34.1], [-4.56, -5.53, 33.91], [-4.53, -7.0, 31.71], [-2.25, -5.54, 31.7], [-2.24, -7.01, 29.32], [-4.42, -5.53, 29.63], [-1.1, -1.15, 41.01], [-7.88, -5.53, 40.78], [1.17, -1.15, 38.65], [7.91, -5.54, 38.77], [-0.6, -1.15, 36.34], [-7.37, -5.53, 36.34], [-6.83, -6.99, 34.09], [-0.04, -11.37, 33.9], [0.0, -1.14, 31.67], [-6.79, -5.54, 31.64], [-6.75, -7.02, 29.21], [0.01, -11.38, 29.45], [-5.61, -4.07, 41.01], [-3.36, -2.61, 40.78], [-3.34, -4.07, 38.65], [3.4, -8.46, 38.77], [-5.12, -4.07, 36.34], [-2.86, -2.61, 36.34], [-2.32, -4.07, 34.1], [4.47, -8.45, 33.92], [-4.51, -4.07, 31.72], [-2.25, -2.6, 31.72], [-2.22, -4.05, 29.36], [4.52, -8.45, 29.65]], "relaxed_positions_A": [[-5.42, -4.55, 6.99], [5.41, -7.82, 7.35], [3.6, -6.94, 8.6], [5.41, -6.01, 9.82], [-3.61, -3.36, 10.36], [3.61, -6.25, 12.48], [-5.42, -3.62, 12.98], [-3.61, -2.69, 14.21], [3.61, -7.6, 15.43], [-5.42, -4.97, 15.93], [5.42, -7.82, 18.1], [-3.61, -5.19, 18.61], [-5.42, -4.26, 19.83], [-3.61, -3.34, 21.05], [3.61, -6.54, 21.56], [-5.4, -3.67, 23.59], [5.36, -6.73, 24.25], [-3.66, -6.0, 25.78], [-5.77, -5.56, 27.39], [-3.95, -2.91, 26.64], [-1.81, -4.55, 6.99], [-0.0, -1.98, 7.35], [7.21, -6.94, 8.6], [-0.0, -0.17, 9.82], [-0.0, -3.36, 10.36], [7.22, -6.25, 12.48], [-1.81, -3.62, 12.98], [0.0, -2.69, 14.21], [-1.81, -1.76, 15.43], [-1.81, -4.97, 15.93], [0.0, -1.98, 18.1], [0.0, -5.19, 18.61], [-1.81, -4.26, 19.83], [0.0, -3.34, 21.05], [7.22, -6.54, 21.56], [-1.81, -3.52, 23.66], [-0.02, -0.9, 24.09], [-0.01, -5.93, 25.84], [-1.92, -5.53, 27.33], [-0.01, -2.79, 26.65], [1.8, -4.55, 6.99], [-5.42, -7.82, 7.35], [-7.23, -6.94, 8.6], [-5.42, -6.01, 9.82], [3.61, -3.36, 10.36], [-7.22, -6.25, 12.48], [1.81, -3.62, 12.98], [3.61, -2.69, 14.21], [1.81, -1.76, 15.43], [1.81, -4.97, 15.93], [-5.42, -7.82, 18.1], [3.61, -5.19, 18.61], [1.81, -4.26, 19.83], [3.61, -3.34, 21.05], [-7.22, -6.54, 21.56], [1.8, -3.51, 23.66], [-5.38, -6.73, 24.25], [3.64, -6.0, 25.79], [1.9, -5.53, 27.33], [3.92, -2.89, 26.64], [-0.0, -10.39, 6.99], [1.8, -7.82, 7.35], [-0.01, -6.94, 8.6], [1.8, -6.01, 9.82], [1.8, -9.2, 10.36], [0.0, -6.25, 12.48], [0.0, -9.46, 12.98], [1.81, -8.53, 14.21], [0.0, -7.6, 15.43], [0.0, -10.81, 15.93], [1.81, -7.82, 18.1], [-7.22, -5.19, 18.61], [0.0, -10.1, 19.83], [1.81, -9.18, 21.05], [0.0, -6.54, 21.56], [-0.0, -9.54, 23.59], [1.8, -6.51, 24.35], [-7.24, -6.07, 25.59], [-0.0, -11.23, 26.95], [1.66, -8.67, 26.47], [5.41, -4.55, 6.99], [-1.81, -7.82, 7.35], [-3.62, -6.94, 8.6], [-1.81, -6.01, 9.82], [-1.81, -9.2, 10.36], [-3.61, -6.25, 12.48], [5.42, -3.62, 12.98], [-1.81, -8.53, 14.21], [-3.61, -7.6, 15.43], [5.42, -4.97, 15.93], [-1.81, -7.82, 18.1], [7.22, -5.19, 18.61], [5.42, -4.26, 19.83], [-1.81, -9.18, 21.05], [-3.61, -6.54, 21.56], [5.39, -3.66, 23.6], [-1.8, -6.52, 24.35], [7.22, -6.08, 25.6], [5.73, -5.56, 27.38], [-1.67, -8.67, 26.47], [3.6, -6.97, 41.11], [5.84, -5.51, 40.88], [5.87, -6.97, 38.75], [3.58, -5.51, 38.86], [4.09, -6.97, 36.44], [6.35, -5.51, 36.44], [6.74, -6.96, 34.17], [4.49, -5.51, 34.04], [4.53, -6.97, 31.83], [6.79, -5.52, 31.77], [6.69, -6.95, 29.36], [4.37, -5.51, 29.74], [-0.91, -9.89, 41.11], [1.33, -8.43, 40.88], [1.36, -9.89, 38.75], [-0.93, -8.43, 38.86], [-0.42, -9.89, 36.44], [1.84, -8.43, 36.44], [2.21, -9.89, 34.17], [-0.02, -8.44, 34.03], [0.01, -9.9, 31.74], [2.27, -8.44, 31.84], [2.31, -9.94, 29.43], [-0.01, -8.44, 29.68], [3.6, -4.05, 41.11], [-3.18, -8.43, 40.88], [5.87, -4.05, 38.75], [3.58, -2.59, 38.86], [4.09, -4.05, 36.44], [-2.68, -8.43, 36.44], [-2.28, -9.9, 34.16], [-4.53, -8.43, 34.05], [4.52, -4.05, 31.83], [-2.25, -8.44, 31.84], [-2.35, -9.92, 29.43], [-4.52, -8.42, 29.73], [-0.91, -4.05, 41.11], [1.33, -2.59, 40.88], [1.36, -4.05, 38.75], [-0.93, -2.59, 38.86], [-0.42, -4.05, 36.44], [1.84, -2.59, 36.44], [2.21, -4.05, 34.17], [-0.02, -2.58, 34.04], [0.0, -4.03, 31.83], [2.27, -2.58, 31.84], [2.21, -4.01, 29.47], [-0.01, -2.57, 29.71], [-0.91, -6.97, 41.11], [1.33, -5.51, 40.88], [1.36, -6.97, 38.75], [-0.93, -5.51, 38.86], [-0.42, -6.97, 36.44], [1.84, -5.51, 36.44], [2.21, -6.97, 34.17], [-0.02, -5.51, 34.03], [0.0, -7.0, 31.81], [2.26, -5.51, 31.82], [2.23, -6.99, 29.44], [-0.01, -5.5, 29.78], [-5.42, -6.97, 41.11], [-3.18, -5.51, 40.88], [-3.16, -6.97, 38.75], [-5.44, -5.51, 38.86], [-4.93, -6.97, 36.44], [-2.68, -5.51, 36.44], [-2.29, -6.98, 34.18], [-4.53, -5.51, 34.05], [-4.51, -6.98, 31.83], [-2.24, -5.52, 31.83], [-2.24, -6.98, 29.44], [-4.4, -5.51, 29.76], [-0.91, -1.13, 41.11], [-7.69, -5.51, 40.88], [1.36, -1.13, 38.75], [8.09, -5.51, 38.86], [-0.42, -1.13, 36.44], [-7.19, -5.51, 36.44], [-6.82, -6.97, 34.17], [-0.01, -11.35, 34.0], [0.01, -1.11, 31.75], [-6.75, -5.52, 31.79], [-6.73, -6.94, 29.36], [-0.07, -11.35, 29.56], [-5.42, -4.05, 41.11], [-3.18, -2.59, 40.88], [-3.16, -4.05, 38.75], [3.58, -8.43, 38.86], [-4.93, -4.05, 36.44], [-2.68, -2.59, 36.44], [-2.29, -4.04, 34.18], [4.49, -8.43, 34.05], [-4.5, -4.05, 31.83], [-2.24, -2.58, 31.84], [-2.23, -4.02, 29.47], [4.5, -8.43, 29.74]], "largest_force_eV_per_A": 0.063}, "run_times": ["structure search with the learned potential PET-MAD and D3 (196 atoms): 299 s on 16 vCPUs (AMD EPYC).", "r²SCAN+rVV10 potentials and edges of a bulk crystal in our DFT code (5 atoms): 10 s on 16 vCPUs (Intel Xeon).", "HSE06 band edges of a bulk crystal in our DFT code (5 atoms): 16 s on 16 vCPUs (Intel Xeon).", "r²SCAN+rVV10 relaxation of a slab in our DFT code, 4 runs (96 to 196 atoms): 129 to 3,715 s each on 16 vCPUs (Intel Xeon).", "r²SCAN+rVV10 single point of a slab in our DFT code (196 atoms): 1,003 s on 60 vCPUs (Intel Xeon).", "r²SCAN+rVV10 single point of a slab in our DFT code, 2 runs (96 to 100 atoms): 290 to 297 s each on 16 vCPUs (Intel Xeon)."]}